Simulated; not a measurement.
{"formula": "Lu3O4Br", "space_group": "Cmcm", "property": "orbital make-up of the electronic states", "method": {"name": "r²SCAN, with Löwdin's projections of the states", "program": "our DFT code", "known_error": "In our tests on 61 crystals, our DFT code and VASP agreed within 0.05 eV on a centre and 1 point on a share nine times in ten, but another choice of orbitals often changes a share by 10 to 60% of itself, and typically moves a centre by 0.1 eV, or by 0.3 for an early metal's d and 0.7 for a metal's p."}, "notes": ["Our DFT code projects the states on free atoms' orbitals, made orthogonal by Löwdin's method, and our own script averages over energy, so counts and shares are approximate.", "A shell's centre is the mean energy of the middle 80% of its filled states, over all its element's atoms, and its marks are the means around their 10% and 90% points. Its count includes its share of the bonds, so a formally empty shell has one too.", "What a shell has below the lowest energy that is counted, as in the 2s bands of N, O and F, is left out, so its count can be short.", "Energies are from the valence-band top, and states are counted down to −12 eV. A shell may have gaps between its marks, so its centre is a mean and needn't be a level. Weight in a distant band can pull a mark far out, and the centre too.", "The shares of the highest filled and the lowest empty state are means over any states that are degenerate with them. Those within 0.3 eV can differ, since a flatter band nearby can outweigh that state.", "The d shell of Lu is wide enough to take in part of the neighbours' states, so its weight in the filled states can be too high.", "r²SCAN puts Lu's filled 4f levels too high, so their centre is too shallow, and their share of the highest filled states can be too high.", "These states are calculated without spin–orbit coupling, which would split Br 4p and Lu 4f.", "The remaining notes are on the crystal's structure and ground state.", "The gap in r²SCAN is typically 20 to 30% too narrow, by our tests."], "caution": "Some of these results are doubtful; see the notes after them.", "values": {"filled_shells": {"Lu 5d": {"electrons_per_atom": 1.2, "centre_eV": -2.34, "lower_mark_eV": -3.6, "upper_mark_eV": -0.8}, "Lu 4f": {"electrons_per_atom": 14.0, "centre_eV": -1.63, "lower_mark_eV": -2.1, "upper_mark_eV": -1.0}, "O 2p": {"electrons_per_atom": 4.9, "centre_eV": -1.81, "lower_mark_eV": -3.3, "upper_mark_eV": -0.3}, "Br 4p": {"electrons_per_atom": 5.4, "centre_eV": -1.8, "lower_mark_eV": -3.2, "upper_mark_eV": -0.5}}, "shares_within_0.3_eV_of_the_valence_band_top_percent": {"O 2p": 69, "Lu 4f": 20, "Br 4p": 7, "Lu 5d": 3, "the rest": 2}, "shares_within_0.3_eV_of_the_conduction_band_bottom_percent": {"Lu 5d": 15, "O 2p": 3, "Br 4p": 1, "the rest": 80}, "shares_of_the_highest_filled_state_percent": {"O 2p": 83, "Lu 4f": 14, "Lu 5d": 1, "the rest": 2}, "shares_of_the_lowest_empty_state_percent": {"Lu 5d": 12, "O 2p": 2, "the rest": 86}}, "structure": {"cell": {"a": 3.989, "b": 11.442, "c": 11.357}, "sites": [["Lu", "4c", 0, 0.3821, 0.25], ["Lu", "8f", 0, 0.3127, 0.6035], ["O", "4c", 0, 0.5671, 0.25], ["O", "4c", 0, 0.8113, 0.25], ["O", "8f", 0, 0.2706, 0.0899], ["Br", "4a", 0, 0, 0]], "relaxed_in": "r²SCAN", "starting_structure": "a guess, made by putting other elements into another crystal's structure, and relaxing or resizing it with learned potentials"}, "ground_state": {"method": "r²SCAN", "program": "our DFT code", "energy_above_hull_meV_per_atom": 10, "magnetic_order": "none"}, "notes_on_the_results": {"notes": ["The rest of the states lies in shells that aren't named, such as most elements' outer s, or in no orbital, as between the atoms. At the conduction-band bottom it is so large that the named shells are a poor description. Most metals' empty p shells aren't projected on, so their neighbours' counts and shares take in part of that weight."]}, "run_times": {"this_property": ["Our DFT code, r²SCAN single point with density of states (16 atoms, 147 k-points, 1,125-point k-mesh for the density of states): 56 s on 16 vCPUs (Intel Xeon)."]}}